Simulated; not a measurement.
{"material": "amorphous Si₈₈Sr₁₂ oxide", "family": "silicate, aluminate and oxynitride glasses", "design": {"Al": 0, "Mg": 0, "Sr": 12, "La": 0, "Y": 0, "Sc": 0, "Ta": 0, "Ti": 0, "nitrogen": 0}, "nominal_atomic_percent": {"Si": 30.56, "Sr": 4.17, "O": 65.28}, "method": "One small cell of this glass, which a learned potential quenched from the melt. r²SCAN in the DFT code relaxed the atoms without spin, in a cell whose volume the potential had set, and HSE06 was run on the result. A gap lies between a cell's highest filled and lowest empty levels at Γ, so tail and defect states count. The formation energy is from the elements' crystals and O₂ and N₂ molecules, with no correction. The quench is many orders of magnitude faster than any real melt's, and the glass has no hydrogen or pores, so a deposited film may be denser or lighter. This composition may crystallise or unmix when it is really melted.", "check_against_measurements": "None of these values has been checked against measurements.", "atoms_in_the_cell": {"O": 53, "Si": 25, "Sr": 3}, "shows_crystalline_order": false, "formation_energy_ev_per_atom": -2.976, "r2scan_gap_ev": 4.822, "hse06_gap_ev": 5.898, "relaxation": {"converged": true, "steps": 9, "energy_change_ev": -0.16, "largest_force_left_ev_per_angstrom": 0.042}, "structure_from_the_learned_potential": {"cubic_cell_side_angstrom": 10.713, "positions_angstrom": {"O": [[9.899, 6.784, 1.305], [2.971, 6.649, 3.658], [2.964, 1.103, 0.409], [9.557, 3.289, 9.398], [1.572, 7.874, 1.885], [10.156, 9.323, 2.18], [6.788, 6.76, 2.708], [8.311, 8.345, 6.686], [6.324, 5.253, 4.982], [7.204, 1.312, 5.505], [1.947, 2.384, 4.93], [4.844, 10.485, 9.766], [3.72, 6.609, 1.012], [4.431, 6.779, 5.829], [7.549, 10.594, 7.719], [3.147, 5.051, 9.594], [3.856, 4.266, 5.247], [1.648, 5.212, 1.902], [1.169, 4.742, 5.682], [7.237, 3.649, 1.047], [5.899, 0.153, 3.645], [3.05, 1.141, 8.519], [0.494, 0.315, 3.937], [10.444, 6.742, 6.515], [2.39, 8.269, 5.731], [9.833, 9.68, 8.328], [0.956, 5.16, 8.318], [10.214, 8.688, 4.786], [5.524, 1.613, 0.815], [8.132, 4.541, 3.382], [8.55, 10.463, 3.877], [1.882, 0.068, 6.128], [5.301, 4.874, 7.39], [0.831, 0.396, 9.725], [3.984, 9.706, 7.333], [7.705, 2.569, 7.599], [9.796, 3.355, 1.966], [4.448, 10.067, 1.692], [7.682, 5.001, 8.584], [3.2, 0.391, 3.801], [1.66, 2.957, 9.72], [5.545, 5.884, 9.896], [1.616, 9.067, 8.187], [7.645, 1.992, 2.995], [8.621, 6.606, 4.69], [4.624, 4.124, 0.936], [4.391, 8.797, 4.065], [7.696, 8.418, 9.327], [0.297, 8.632, 10.452], [2.672, 3.47, 7.348], [5.832, 3.351, 9.524], [5.416, 1.223, 7.477], [9.589, 4.263, 6.909]], "Si": [[8.29, 9.205, 8.104], [7.324, 0.791, 4.001], [3.553, 7.637, 4.792], [4.204, 5.425, 0.052], [1.88, 0.771, 4.671], [8.675, 3.701, 8.186], [6.997, 1.231, 7.089], [0.084, 8.127, 1.27], [9.356, 7.653, 5.702], [2.181, 4.133, 8.71], [0.455, 9.614, 9.187], [4.452, 0.43, 0.494], [8.248, 3.305, 2.31], [5.827, 3.136, 0.43], [6.096, 4.782, 8.77], [4.394, 0.26, 8.266], [2.092, 1.375, 9.788], [4.477, 10.212, 3.316], [10.048, 9.899, 3.698], [7.341, 5.889, 3.89], [0.149, 5.242, 6.892], [2.443, 9.439, 6.847], [2.489, 6.546, 2.107], [4.99, 5.278, 5.856], [2.446, 3.673, 5.753]], "Sr": [[0.016, 4.585, 0.171], [7.515, 7.023, 0.442], [10.567, 5.197, 3.495]]}}, "structure_relaxed_by_dft": {"cubic_cell_side_angstrom": 10.713, "positions_angstrom": {"O": [[9.817, 6.823, 1.266], [2.876, 6.647, 3.656], [2.973, 1.115, 0.389], [9.542, 3.31, 9.338], [1.548, 7.856, 1.816], [10.161, 9.32, 2.173], [6.647, 6.763, 2.861], [8.34, 8.319, 6.718], [6.411, 5.165, 5.114], [7.182, 1.251, 5.497], [1.99, 2.355, 4.957], [4.881, 10.524, 9.763], [3.73, 6.601, 1.045], [4.483, 6.763, 5.746], [7.512, 10.57, 7.742], [3.146, 5.06, 9.622], [3.884, 4.247, 5.243], [1.61, 5.205, 1.872], [1.211, 4.713, 5.685], [7.247, 3.651, 1.043], [5.943, 0.074, 3.595], [3.033, 1.096, 8.509], [0.549, 0.291, 3.927], [10.496, 6.745, 6.479], [2.438, 8.257, 5.756], [9.857, 9.733, 8.26], [0.959, 5.144, 8.306], [10.215, 8.694, 4.781], [5.529, 1.623, 0.837], [8.114, 4.58, 3.363], [8.6, 10.499, 3.857], [1.915, 0.042, 6.13], [5.212, 4.907, 7.447], [0.809, 0.409, 9.734], [4.019, 9.703, 7.341], [7.696, 2.559, 7.563], [9.771, 3.349, 1.991], [4.442, 10.065, 1.656], [7.658, 4.993, 8.5], [3.243, 0.38, 3.807], [1.668, 2.957, 9.717], [5.571, 5.883, 9.938], [1.635, 9.085, 8.202], [7.6, 2.018, 3.015], [8.624, 6.611, 4.696], [4.629, 4.121, 0.953], [4.373, 8.754, 3.984], [7.777, 8.443, 9.371], [0.241, 8.651, 10.42], [2.712, 3.468, 7.371], [5.831, 3.358, 9.533], [5.406, 1.242, 7.471], [9.591, 4.286, 6.856]], "Si": [[8.317, 9.21, 8.118], [7.336, 0.775, 3.987], [3.547, 7.616, 4.758], [4.22, 5.423, 0.075], [1.921, 0.741, 4.677], [8.669, 3.711, 8.123], [6.988, 1.209, 7.086], [0.052, 8.126, 1.232], [9.365, 7.651, 5.7], [2.188, 4.138, 8.724], [0.442, 9.638, 9.169], [4.458, 0.457, 0.483], [8.224, 3.326, 2.324], [5.836, 3.147, 0.44], [6.094, 4.791, 8.782], [4.406, 0.268, 8.266], [2.08, 1.374, 9.777], [4.491, 10.189, 3.283], [10.081, 9.896, 3.683], [7.317, 5.881, 3.959], [0.172, 5.238, 6.873], [2.479, 9.428, 6.871], [2.45, 6.531, 2.082], [5.016, 5.254, 5.877], [2.486, 3.65, 5.777]], "Sr": [[10.627, 4.592, 0.163], [7.361, 7.315, 0.638], [10.549, 5.147, 3.489]]}}, "run_times": ["a learned potential's quench at 7 K/ps in LAMMPS, 4 melts to a run, 4 runs (400 to 401 atoms): 3,763 to 4,285 s each on 4 vCPUs (AMD EPYC).", "a learned potential's quench of 6 small cells in LAMMPS (81 atoms): 284 s on 4 vCPUs (AMD EPYC).", "r²SCAN relaxation, 6 runs (80 to 81 atoms): 32 to 83 s each on 16 vCPUs (AMD EPYC, Intel Xeon).", "r²SCAN single point, 6 runs (80 to 81 atoms): 6 to 15 s each on 16 vCPUs (AMD EPYC, Intel Xeon).", "HSE06 single point, 6 runs (80 to 81 atoms): 13 to 32 s each on 16 vCPUs (AMD EPYC, Intel Xeon)."]}